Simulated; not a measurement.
{"material": "Fm-3m PbF₂(110) on Fm-3m RbBr(110)", "family": "junctions of semiconductors and insulators", "design": {"substrate": "RbBr", "film": "PbF2", "fit": 1}, "method": "One abrupt interface between two stoichiometric slabs in vacuum, at 0 K, with the film strained to the substrate. Indices are on the axes of each space group's standard setting. Each crystal was relaxed beforehand in r²SCAN+rVV10 in VASP. The learned potential PET-MAD ranked its faces and endings, and with D3 chose the arrangement, and but for magnetic metals and some other magnets set the film's thinning and inner displacements and each slab's far face, which DFT holds as they are. r²SCAN+rVV10 in our DFT code (PAW, 480 eV, dipole correction) relaxed up to 6 Å on each side of the interface, and the same atoms of each slab alone, for up to three pairs of endings. The values are those of the pair with the highest work of separation less the cost of its two cuts, which is the potential's less what the bare slabs gain in DFT. Band edges are those of the unstrained bulk crystals in HSE06, plus any spin–orbit shift, lined up by the atoms' potentials in each slab's middle, and followed to the interface along any field there. The spin–orbit shifts of PbF₂ are HSE06's own, on that build. They're how far the whole zone's edges move, against the mean potential, when the coupling is turned on. The spin–orbit shifts of RbBr are from r²SCAN in VASP.", "check_against_measurements": {"summary": "The valence offsets were compared with published measurements on 103 pairs, whatever face was measured, and the conduction offsets on 40, many of them derived from measured gaps. They were 0.91 and 0.93 eV off (root mean square). Half of the valence offsets were within 0.38 eV, but 19 missed by over 1 eV, and the worst by 3.9 eV. Sorted afterwards, those with a face that is said to be made neutral by a partly filled plane, or with a warning of a field, did no better than predicting no change, and those with a gap of over 6 eV were about 1.2 eV off. The work and the dipole are unchecked. About a fifth of the library was added after this comparison: most of its magnets, ordered alloys and semimetals, every crystal of over 24 atoms, and those with Pr, Nd or a noble gas.", "properties": {"valence offset": {"bar": "missed, with a mean error in a change of 0.92 eV, against a bar of 0.35 and 1.76 for predicting no change", "least_change_taken_as_resolved": "0.95 eV"}, "conduction offset": {"bar": "missed, with a mean error in a change of 0.70 eV, against a bar of 0.35 and 1.42 for predicting no change", "least_change_taken_as_resolved": "0.95 eV"}}}, "known_limit": "Our DFT code often warns that a k-mesh, which is shifted off Γ, lacks the crystal's symmetry. For 107 bulk crystals with that warning, the HSE06 gaps were within 0.1 eV of VASP's. Its effect on the slabs is untested.", "warnings": ["Nothing tests how far the two crystals would react in time, or whether this interface could be grown. Other faces, endings or oxygen contents can give very different values."], "caution": "Some of these results are doubtful; see the notes after them.", "substrate": {"formula": "RbBr", "space_group": "Fm-3m", "lattice_lengths_A": [6.857, 6.857, 6.857], "face": "(110)", "cells_in_the_ending": 1, "outer_planes_before_relaxing": "RbBr, RbBr at 2.4 Å", "on_the_relaxed_bare_face": "each element's outermost atom lies at a depth of 0.0 Å for Br and 0.0 Å for Rb", "hse06_gap_eV": 5.36, "r2scan_rvv10_gap_without_spin_orbit_coupling_eV": 4.85, "spin_orbit_coupling_included": true, "bare_ionisation_energy_eV": 6.44, "bare_electron_affinity_eV": 1.08}, "film": {"formula": "PbF2", "space_group": "Fm-3m", "lattice_lengths_A": [5.894, 5.894, 5.894], "face": "(110)", "cells_in_the_ending": 1, "outer_planes_before_relaxing": "PbF₂, PbF₂ at 2.1 Å", "on_the_relaxed_bare_face": "each element's outermost atom lies at a depth of 0.0 Å for Pb and 0.1 Å for F", "note": "The lattice lengths are the unstrained crystal's, and the bare levels the strained film's.", "hse06_gap_eV": 5.32, "r2scan_rvv10_gap_without_spin_orbit_coupling_eV": 4.88, "spin_orbit_coupling_included": true, "bare_ionisation_energy_eV": 7.07, "bare_electron_affinity_eV": 1.75}, "fit": "4 cells of PbF₂(110) on 3 of RbBr(110), with [1-10] along [1-1-2], in 99.7 Å² and 156 atoms; the film is strained by +0.8% and +0.8% in the plane and −0.8% along its normal", "values": {"valence_offset_eV": -0.7, "conduction_offset_eV": -0.73, "work_of_separation_J_per_m2": 0.3, "shortest_distance_across_A": 2.74, "interface_dipole_eV": -0.07, "alignment": "staggered (type II), with the lower conduction edge in PbF₂ and the higher valence edge in RbBr"}, "standard_errors": {}, "definitions": {"valence_offset_eV": "The film's valence edge less the substrate's.", "conduction_offset_eV": "The film's conduction edge less the substrate's.", "work_of_separation_J_per_m2": "The energy to part the interface into two relaxed slabs, with the film still strained.", "shortest_distance_across_A": "The shortest distance between an atom of the substrate and one of the film.", "interface_dipole_eV": "How far joining raises the film's levels against the substrate's, from where a common vacuum level puts them."}, "search": ["the learned potential PET-MAD, with D3's dispersion, relaxed 32 placings, and has a work of separation of 0.33 J/m² for this one", "RbBr ends, before relaxing and in one cell of its face, in RbBr, RbBr at 2.4 Å", "PbF₂ ends, before relaxing and in one cell of its face, in PbF₂, PbF₂ at 2.1 Å"], "other_endings": [], "bonding": "shortest distance across 2.74 Å (F–Rb, the film's atom first); contacts within 1.17 times their covalent radii and 0.7 Å of both atoms' shortest: F–Rb 6.0 per nm² at 2.74–3.06 Å, Pb–Br 1.0 per nm² at 3.04 Å, Pb–Rb 1.0 per nm² at 3.43 Å", "structure": {"cell_A": [[4.848, 6.857, 0.0], [-9.697, 6.857, 0.0], [0.0, 0.0, 50.4]], "symbols": "Rb Br Rb Br Rb Br Rb Br Rb Br Rb Br Rb Br Rb Br Rb Br Rb Br Rb Br Rb Br Rb Br Rb Br Rb Br Rb Br Rb Br Rb Br Rb Br Rb Br Rb Br Rb Br Rb Br Rb Br Pb F F Pb F F Pb F F Pb F F Pb F F Pb F F Pb F F Pb F F Pb F F Pb F F Pb F F Pb F F Pb F F Pb F F Pb F F Pb F F Pb F F Pb F F Pb F F Pb F F Pb F F Pb F F Pb F F Pb F F Pb F F Pb F F Pb F F Pb F F Pb F F Pb F F Pb F F Pb F F Pb F F Pb F F Pb F F Pb F F", "substrate_atoms": 48, "positions_from_the_learned_potential_A": [[-2.43, 10.28, 7.23], [-7.26, 6.85, 7.22], [-9.69, 6.86, 9.55], [-4.85, 10.29, 9.54], [-2.42, 10.28, 12.01], [-2.42, 6.86, 12.01], [-4.85, 6.86, 14.44], [-4.85, 10.28, 14.44], [-2.42, 10.28, 16.86], [-7.27, 6.86, 16.86], [-4.85, 6.86, 19.28], [-4.85, 10.28, 19.28], [-2.44, 10.29, 21.7], [-2.37, 6.84, 21.6], [-4.71, 6.98, 23.85], [-4.85, 10.25, 24.07], [2.42, 3.42, 7.23], [2.44, 6.85, 7.22], [0.01, 6.86, 9.55], [-0.0, 3.43, 9.54], [-7.27, 10.28, 12.01], [-7.27, 6.86, 12.01], [0.0, 0.0, 14.44], [0.0, 3.43, 14.44], [2.42, 3.43, 16.86], [2.42, 6.86, 16.86], [0.0, 0.0, 19.28], [0.0, 3.43, 19.28], [2.44, 3.48, 21.7], [-7.25, 6.86, 21.64], [-9.39, 6.66, 24.29], [0.01, 3.33, 23.9], [-2.43, 3.42, 7.23], [-2.41, 6.85, 7.22], [-4.84, 6.86, 9.55], [-4.85, 3.43, 9.54], [-2.42, 3.43, 12.01], [2.42, 6.86, 12.01], [0.0, 6.86, 14.44], [0.0, 10.28, 14.44], [-2.42, 3.43, 16.86], [-2.42, 6.86, 16.86], [0.0, 6.86, 19.28], [0.0, 10.28, 19.28], [-2.57, 3.36, 21.84], [2.39, 6.85, 21.93], [-0.4, 6.94, 24.45], [-0.34, 10.45, 24.3], [1.88, 5.69, 43.18], [4.26, 6.65, 43.13], [-2.86, 11.69, 43.13], [-4.16, 12.58, 41.32], [-4.1, 9.97, 41.3], [0.64, 1.48, 41.3], [1.9, 5.73, 39.09], [4.31, 6.61, 39.11], [-2.92, 11.72, 39.11], [-4.15, 12.59, 37.06], [-4.16, 10.02, 37.06], [3.13, 4.87, 37.06], [1.91, 5.73, 34.99], [4.32, 6.6, 34.99], [-2.93, 11.73, 34.99], [-4.15, 12.59, 32.93], [-4.16, 10.02, 32.92], [3.13, 4.87, 32.92], [1.92, 5.73, 30.9], [4.31, 6.62, 30.82], [-2.92, 11.74, 30.88], [-4.16, 12.69, 28.65], [-4.2, 10.09, 28.74], [3.08, 4.93, 28.73], [1.93, 5.74, 26.84], [4.09, 6.8, 26.87], [-7.79, 5.73, 26.48], [-2.97, 9.12, 43.18], [-0.59, 10.08, 43.13], [1.99, 8.26, 43.13], [0.69, 9.15, 41.32], [0.74, 6.55, 41.3], [-4.21, 4.91, 41.3], [-2.95, 9.16, 39.09], [-0.53, 10.04, 39.11], [1.93, 8.29, 39.11], [0.69, 9.16, 37.06], [0.69, 6.6, 37.06], [-1.72, 8.3, 37.06], [-2.94, 9.16, 34.99], [-0.52, 10.02, 34.99], [1.91, 8.3, 34.99], [0.69, 9.16, 32.93], [0.69, 6.6, 32.92], [-1.72, 8.3, 32.92], [-2.96, 9.2, 30.82], [-0.51, 9.98, 30.81], [1.86, 8.3, 30.78], [0.58, 9.14, 28.7], [0.8, 6.51, 28.77], [-1.88, 8.17, 28.58], [-3.11, 9.28, 26.66], [-1.36, 10.63, 27.94], [1.3, 8.03, 26.61], [-0.55, 2.26, 43.18], [1.84, 3.22, 43.13], [-5.28, 8.26, 43.13], [-6.58, 9.15, 41.32], [-6.53, 6.55, 41.3], [3.07, 4.91, 41.3], [-0.52, 2.3, 39.09], [1.89, 3.18, 39.11], [-5.34, 8.29, 39.11], [-6.58, 9.16, 37.06], [-6.58, 6.6, 37.06], [0.7, 1.44, 37.06], [-0.52, 2.3, 34.99], [1.9, 3.17, 34.99], [-5.36, 8.3, 34.99], [-6.58, 9.16, 32.93], [-6.58, 6.6, 32.92], [0.7, 1.44, 32.92], [-0.54, 2.28, 30.87], [1.87, 3.18, 30.86], [-5.33, 8.28, 30.87], [-6.56, 9.16, 28.77], [-6.55, 6.58, 28.81], [0.65, 1.45, 28.8], [-0.51, 2.56, 26.8], [1.7, 3.18, 26.98], [-5.18, 8.18, 26.97], [-5.4, 5.69, 43.18], [-3.01, 6.65, 43.13], [-0.43, 4.83, 43.13], [-1.74, 5.73, 41.32], [-1.68, 3.12, 41.3], [-1.78, 8.34, 41.3], [-5.37, 5.73, 39.09], [-2.96, 6.61, 39.11], [-0.49, 4.86, 39.11], [-1.73, 5.73, 37.06], [-1.74, 3.17, 37.06], [-4.15, 4.87, 37.06], [-5.37, 5.73, 34.99], [-2.95, 6.6, 34.99], [-0.51, 4.87, 34.99], [-1.73, 5.73, 32.93], [-1.74, 3.17, 32.92], [-4.15, 4.87, 32.92], [-5.38, 5.72, 30.89], [-2.92, 6.62, 30.87], [-0.54, 4.89, 30.79], [-1.72, 5.75, 28.82], [-1.8, 3.15, 28.74], [-4.03, 5.0, 28.74], [-5.52, 5.65, 26.91], [-2.75, 7.19, 25.81], [-0.49, 4.96, 26.81]], "relaxed_positions_A": [[-2.43, 10.28, 7.23], [-7.26, 6.85, 7.22], [-9.69, 6.86, 9.55], [-4.85, 10.29, 9.54], [-2.42, 10.28, 12.01], [-2.42, 6.86, 12.01], [-4.85, 6.86, 14.44], [-4.85, 10.28, 14.44], [-2.42, 10.28, 16.86], [-7.27, 6.86, 16.86], [-4.85, 6.86, 19.28], [-4.85, 10.28, 19.28], [-2.44, 10.29, 21.7], [-2.37, 6.84, 21.62], [-4.72, 6.98, 23.88], [-4.87, 10.25, 24.12], [2.42, 3.42, 7.23], [2.44, 6.85, 7.22], [0.01, 6.86, 9.55], [-0.0, 3.43, 9.54], [-7.27, 10.28, 12.01], [-7.27, 6.86, 12.01], [0.0, 0.0, 14.44], [0.0, 3.43, 14.44], [2.42, 3.43, 16.86], [2.42, 6.86, 16.86], [0.0, 0.0, 19.28], [0.0, 3.43, 19.28], [2.45, 3.47, 21.68], [-7.24, 6.86, 21.65], [-9.36, 6.67, 24.27], [0.01, 3.32, 23.89], [-2.43, 3.42, 7.23], [-2.41, 6.85, 7.22], [-4.84, 6.86, 9.55], [-4.85, 3.43, 9.54], [-2.42, 3.43, 12.01], [2.42, 6.86, 12.01], [0.0, 6.86, 14.44], [0.0, 10.28, 14.44], [-2.42, 3.43, 16.86], [-2.42, 6.86, 16.86], [0.0, 6.86, 19.28], [0.0, 10.28, 19.28], [-2.56, 3.37, 21.81], [2.39, 6.85, 21.95], [-0.41, 6.9, 24.45], [-0.38, 10.41, 24.39], [1.88, 5.69, 43.13], [4.27, 6.65, 43.07], [-2.85, 11.68, 43.07], [-4.15, 12.58, 41.27], [-4.1, 9.97, 41.24], [0.65, 1.48, 41.24], [1.91, 5.73, 39.04], [4.32, 6.6, 39.05], [-2.91, 11.71, 39.05], [-4.15, 12.58, 37.01], [-4.15, 10.02, 37.0], [3.13, 4.87, 37.0], [1.91, 5.73, 34.94], [4.33, 6.59, 34.94], [-2.93, 11.73, 34.93], [-4.15, 12.58, 32.87], [-4.15, 10.02, 32.87], [3.13, 4.87, 32.87], [1.93, 5.73, 30.85], [4.31, 6.61, 30.8], [-2.92, 11.73, 30.86], [-4.14, 12.69, 28.6], [-4.23, 10.08, 28.73], [3.08, 4.94, 28.7], [1.94, 5.74, 26.83], [4.11, 6.75, 26.84], [-7.77, 5.76, 26.46], [-2.96, 9.11, 43.13], [-0.58, 10.08, 43.07], [2.0, 8.26, 43.07], [0.7, 9.15, 41.27], [0.75, 6.54, 41.24], [-4.2, 4.91, 41.24], [-2.94, 9.15, 39.04], [-0.53, 10.03, 39.05], [1.94, 8.29, 39.05], [0.7, 9.16, 37.01], [0.7, 6.59, 37.0], [-1.72, 8.3, 37.0], [-2.94, 9.16, 34.94], [-0.52, 10.02, 34.94], [1.92, 8.3, 34.93], [0.7, 9.16, 32.87], [0.7, 6.59, 32.87], [-1.72, 8.3, 32.87], [-2.95, 9.21, 30.76], [-0.5, 9.97, 30.81], [1.83, 8.3, 30.72], [0.59, 9.16, 28.69], [0.79, 6.53, 28.74], [-1.86, 8.18, 28.56], [-3.1, 9.28, 26.65], [-1.42, 10.69, 28.02], [1.39, 8.05, 26.62], [-0.54, 2.26, 43.13], [1.84, 3.22, 43.07], [-5.27, 8.26, 43.07], [-6.58, 9.15, 41.27], [-6.52, 6.54, 41.24], [3.07, 4.91, 41.24], [-0.52, 2.3, 39.04], [1.9, 3.18, 39.05], [-5.33, 8.29, 39.05], [-6.57, 9.16, 37.01], [-6.58, 6.59, 37.0], [0.71, 1.44, 37.0], [-0.51, 2.3, 34.94], [1.91, 3.16, 34.94], [-5.35, 8.3, 34.93], [-6.57, 9.16, 32.87], [-6.58, 6.59, 32.87], [0.71, 1.44, 32.87], [-0.53, 2.27, 30.82], [1.86, 3.18, 30.83], [-5.33, 8.28, 30.83], [-6.57, 9.17, 28.72], [-6.56, 6.61, 28.81], [0.65, 1.43, 28.76], [-0.53, 2.56, 26.77], [1.67, 3.18, 26.99], [-5.19, 8.19, 26.95], [-5.39, 5.69, 43.13], [-3.01, 6.65, 43.07], [-0.43, 4.83, 43.07], [-1.73, 5.72, 41.27], [-1.67, 3.11, 41.24], [-1.78, 8.33, 41.24], [-5.36, 5.73, 39.04], [-2.95, 6.6, 39.05], [-0.49, 4.86, 39.05], [-1.72, 5.73, 37.01], [-1.73, 3.16, 37.0], [-4.14, 4.87, 37.0], [-5.36, 5.73, 34.94], [-2.94, 6.59, 34.94], [-0.5, 4.87, 34.93], [-1.72, 5.73, 32.87], [-1.73, 3.16, 32.87], [-4.14, 4.87, 32.87], [-5.37, 5.71, 30.85], [-2.91, 6.61, 30.84], [-0.53, 4.9, 30.76], [-1.71, 5.75, 28.79], [-1.81, 3.17, 28.74], [-4.02, 4.98, 28.74], [-5.52, 5.64, 26.93], [-2.75, 7.17, 25.84], [-0.51, 4.94, 26.79]], "largest_force_eV_per_A": 0.076}, "notes_on_the_results": {"warnings": ["The joined cell has rearranged, moving an atom of F in PbF₂ by 1.8 Å, and another search could end elsewhere.", "The crystals have begun to react or mix, and the values include that. These atoms have lost at least half of their shortest bonds to their own crystal, and are bonded to the other: 1 F of PbF₂ (from Pb to Rb).", "The comparison with measurements had no search of the whole zone, and took every spin–orbit shift from r²SCAN, so it doesn't test how the edges of PbF₂ are found here."]}, "run_times": ["structure search with the learned potential PET-MAD and D3 (156 atoms): 382 s on 16 vCPUs (AMD EPYC).", "r²SCAN+rVV10 potentials and edges of a bulk crystal in our DFT code, 2 runs (2 to 3 atoms): 4 to 5 s each on 16 vCPUs (AMD EPYC).", "HSE06 band edges of a bulk crystal in our DFT code, 2 runs (2 to 3 atoms): 5 to 6 s each on 16 vCPUs (AMD EPYC).", "r²SCAN+rVV10 relaxation of a slab in our DFT code, 3 runs (48 to 156 atoms): 21 to 314 s each on 16 vCPUs (Intel Xeon).", "r²SCAN+rVV10 single point of a slab in our DFT code, 3 runs (48 to 156 atoms): 45 to 361 s each on 16 vCPUs (Intel Xeon).", "HSE06 band edges of RbBr, at listed points and over the zone, in our DFT code (2 atoms): 8 s on 16 vCPUs (AMD EPYC).", "HSE06 band edges of PbF₂, at listed points and over the zone, in our DFT code (3 atoms): 8 s on 16 vCPUs (AMD EPYC).", "HSE06 band edges of PbF₂ over the zone, without and with spin–orbit coupling, each started from r²SCAN, in our DFT code (3 atoms): 28 s on 16 vCPUs (Intel Xeon)."]}